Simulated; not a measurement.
{"formula": "BiNb3(PO4)6", "space_group": "R3", "property": "effective masses", "method": {"name": "r²SCAN without spin–orbit coupling or phonons, as the bare bands' conductivity masses, averaged over each edge's carriers at 300 K", "program": "The DFT code and BoltzTraP2 26.3.1"}, "notes": ["A carrier's mass is the harmonic mean over directions.", "The distance to the next band is the least at one k-point, among the states within 0.1 eV of the edge.", "A density-of-states mass gives the effective density of states at 300 K, and can lie under the conductivity mass where a band isn't parabolic.", "Spin–orbit coupling on its heavy atoms can change the masses markedly.", "Coordinates of k are in the reciprocal axes of the conventional cell."], "caution": "Some of these results are doubtful; see the notes after them.", "values": {"electron_mass_mₑ": 7.3, "electron_masses_by_direction_mₑ": {"in the ab plane": 6.5, "along c": 9.6}, "electron_density_of_states_mass_mₑ": 8.9, "effective_density_of_conduction_states_at_300_K_per_cm3": 6.7e+20, "conduction_bottom_at": "zone-boundary point k = (0, 0, 1.5)", "distance_to_the_next_conduction_band_eV": 0.0, "hole_mass_mₑ": 20, "hole_masses_by_direction_mₑ": {"in the ab plane": 19, "along c": 23}, "hole_density_of_states_mass_mₑ": 14, "effective_density_of_valence_states_at_300_K_per_cm3": 1.3e+21, "valence_top_at": "Γ", "distance_to_the_next_valence_band_eV": 0.65}, "structure": {"cell": {"a": 8.758, "c": 22.459}, "sites": [["Bi", "3a", 0, 0, -0.0001], ["Nb", "3a", 0, 0, 0.2231], ["Nb", "3a", 0, 0, 0.5047], ["Nb", "3a", 0, 0, 0.7228], ["P", "9b", 0.0457, 0.3791, 0.7817], ["P", "9b", 0.0783, 0.6922, 0.2803], ["O", "9b", 0.0231, 0.2037, 0.4608], ["O", "9b", 0.021, 0.8328, 0.2747], ["O", "9b", 0.0599, 0.2111, 0.7702], ["O", "9b", 0.0666, 0.2326, 0.0628], ["O", "9b", 0.1579, 0.7494, 0.6148], ["O", "9b", 0.1577, 0.4712, 0.8376], ["O", "9b", 0.1907, 0.7202, 0.2248], ["O", "9b", 0.1959, 0.7358, 0.3363]], "relaxed_in": "r²SCAN", "starting_structure": "a guess, made by putting other elements into another crystal's structure, and relaxing or resizing it with learned potentials"}, "ground_state": {"method": "r²SCAN", "program": "dft", "energy_above_hull_meV_per_atom": 0, "magnetic_order": "none"}, "notes_on_the_results": {"notes": ["The valence band comes within 0.02 eV of its top at the zone-boundary point k = (0, 0, 1.5) too.", "The remaining notes are on the crystal's structure and ground state.", "Without spin–orbit coupling, a wide gap in r²SCAN of an oxide of Bi is typically within about 10% of the measured edge of absorption."], "on_the_method": {"known_error": "We have no test on bands as narrow as its electrons' and holes', whose masses depend strongly on the functional, and whose real carriers often hop as small polarons."}}, "run_times": {"this_property": ["r²SCAN single point with band energies, 5 runs (34 atoms, 25 k-points): from 19 s (bands at 23 k-points) to 2.6 min (bands at 320 k-points) on 16 vCPUs (AMD EPYC), summing to 6.8 min.", "r²SCAN single point with band energies (34 atoms, 25 k-points, bands at 1 k-point): 20 s on 4 vCPUs (AMD EPYC).", "BoltzTraP2, band interpolation and Boltzmann transport (34 atoms, 7 bands, 191 irreducible k-points): 4 s on 4 vCPUs (AMD EPYC).", "Together these used 1.9 vCPU-hours."]}}